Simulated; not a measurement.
{"series": "Rh clusters on bare Si₀.₅Ge₀.₅(100), with buckled dimers (p(2×2))", "what_changes": "the number of atoms", "about": "These values are gathered from the members' own records, and the series may have further members that aren't given here. A pair of members is compared in the methods that have both. The methods disagree on it if two put it in opposite orders, each by more than any stated margin, and it's otherwise too close to tell if one is within that margin. Signs are counted likewise. A percentage is null where the mean size is within the margin. Agreement between methods doesn't show that they're right.", "quantities": [{"quantity": "energy per atom over the bulk metal, in eV", "methods_and_checks": ["Slab DFT in our DFT code, on the lowest flat and heaped clusters that a search with learned potentials and DFT found. Each semilocal method relaxed those, and any hybrid's or VASP's values are single points. A positive binding is a gain. One that breaks or much stretches a bond of the slab counts as reacted, and is used only where no other was found, or where most clusters react. A cluster is heaped if an atom sits on top of others, or stands over 1.2 Å above one and clearly further from the slab, so an upright one counts. Any other is called flat, and can be tilted, puckered or even three-dimensional. Either may be a saddle. This method missed our own marks against measurements. In r²SCAN+rVV10, dimers' binding on metals had a median error of 47% (0.09 eV; always guessing the measured median gives 34%), too strong in 6 of 14, with the right sign in 10 of 11 changes over 0.1 eV. Lone atoms' binding, nearly all on metals, had a median error of 26% (0.53 eV; always guessing the measured median gives 15%), too strong in 21 of 26, with the right sign in 48 of 62 changes over 0.1 eV. Whether the flat cluster of six is the lower gave the observed wetting in 50 of 59 pairs, and wrongly said 'wets' in 9 and 'does not wet' in 0, while guessing that metals alone are wetted gets 50. No nitride, silica or passivated face was among these. The search can miss a form's lowest cluster, and the slab, its mesh or a sheet's cell can be too small. A search of twice the effort from another seed, on 25 random pairs whose surface mostly stays intact, ended over 0.1 eV lower for 8 of 129 structures and as much higher for 1 (by at most 1.2 eV, or 11% of that one's binding against free atoms). It found 6 forms that the first hadn't, and missed 3. With a denser mesh (and a metal one layer thicker) or a wider sheet, the binding per atom of 12 clusters of four against free atoms moved by at most 0.09 eV (2%). Heaped less flat moved by at most 0.11 eV (10% of its mean size), but for one case whose new search missed the lowest heap, by 2.0 eV."], "members": [{"member": "2 atoms", "note": "The surface reacts, and a lower structure may well have been missed.", "r²SCAN+rVV10": -0.1, "rev-vdW-DF2": -0.08}, {"member": "3 atoms", "note": "The cluster that the energies use lies wholly beneath the slab's top layer, so they say nothing of how the metal binds to this surface or wets it. The surface reacts, and a lower structure may well have been missed.", "r²SCAN+rVV10": -0.19, "PBEsol": -0.35, "rev-vdW-DF2": -0.23}], "agreement": {"margin": 0.04, "all methods": {"on_each_member's_sign": {"agree": 2, "disagree": 0}, "on_each_pair's_order": {"agree": 1, "disagree": 0}}, "rev-vdW-DF2 against r²SCAN+rVV10": {"on_each_member's_sign": {"agree": 2, "disagree": 0}, "on_each_pair's_order": {"agree": 1, "disagree": 0}, "mean_difference": -0.01, "mean_absolute_difference_as_percent_of_the_mean_size": 20.7, "mean_absolute_difference_in_changes_between_members_as_percent_of_their_mean_size": 66.7}}}]}